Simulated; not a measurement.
{"property": "local vibrational modes of a defect", "host": "4H-SiC", "formula": "SiC", "defect": "P on a site of C paired with Sc on a site of Si", "symbol": "P_C–Sc_Si", "charge": "+1", "space_group_of_the_host": "P6_3mc", "series": ["Local modes of P on a site of C paired with another defect, in 4H-SiC", "Local modes of P_C–Sc_Si in 4H-SiC, by charge", "Local modes of P_C–Sc_Si(+1) across hosts"], "method": "Every value is calculated by DFT, and not measured, in the plane-wave PAW program VASP 6.6.1, and is in the meta-GGA r²SCAN unless it's under another method's name. The cell has 96 sites, on the lattice of r²SCAN in our DFT code, with one mean-value k-point, a cutoff of 500 eV and the PAW files C_GW_new, P_GW, Sc_sv_GW and Si. Its charge has a uniform background, and its forces no correction for that. Each run began with a rough one in PBEsol, from neutral atoms, whose mismatch in charge can set off a BRMIX warning there. The form and spin that it starts from were the lowest at this charge in HSE06, in a search of many sites, shapes and spins in our DFT code, on an earlier build, in which this charge is stable for some Fermi levels. That leaves out states whose carrier spreads into the host's bands. Such a search misses a lower form in about 4% of cases. r²SCAN relaxed that start, and moved the light atom (P#1) by ±0.02 Å along three axes. The other force constants began as the perfect supercell's in r²SCAN, with guessed springs for new bonds. Those that a local mode needs were then calculated, by further moves along it, until at least 95% of it lay along calculated moves. That analysis is by our own code. To compare methods, the screened hybrid HSE06 and the GGAs PBEsol and RPBE were each set to relax the defect in that cell, and to move one light atom there along its stiffest axis. All keep that one lattice. Each method's own would change its values. There is no dispersion term, spin–orbit coupling, temperature or zero-point expansion of the lattice.", "lab_check": "For modes of heavier atoms, r²SCAN passed a check against 45 measured lines in semiconductors, with none in an oxide. It found no mode for one. Its harmonic values of the rest were 2.0% off on average and 9% at worst, and its changes between defects in one host were 8% off, with the right sign in 269 of the 270 that were over 3%. HSE06 was about 2% off, and PBEsol and RPBE 3 to 4% too low. Over both H and heavier atoms, 45 isotope shifts were 4.6% off. Most of the measured lines were read in abstracts, reviews and tables, and no mode in a gap of the host's bands was among them.", "known_error": "In 95 defects in oxides, nitrides and other crystals with wide gaps, a cell of about twice this size changed local modes by 0.5% on average and 2.6% at most, but for one that relaxed otherwise. A 2×2×2 k-mesh changed those of about 120 defects by 0.2% on average and 3% at most. Harder PAW files at 950 eV changed 115 defects' modes by 0.5% on average and 7% at most. Moving every atom changed three defects' by at most 0.2%. A mode near a band's edge can count as local in one cell and not in another, and one can be missed if it's weakly localised, above all in a gap, or if it lies mostly on a displaced neighbour. Under 1,000 cm⁻¹ HSE06's values, which come from its forces, are now and then rough. ", "definitions": "A local mode here lies outside the perfect crystal's phonon bands (over 1% above their top, or in a gap and 2.5% clear of them), and has at least 30% of its kinetic energy on the light atoms and their neighbours. The defect's other atoms may have modes of their own, which are given apart, and only where they were calculated and lie over 2% above the bands. The point group is that of the atoms within about 3 Å of the defect, to 0.05 Å. Modes that it makes degenerate are given as one, at their mean, since the cell's shape and its k-points can split them, and can lower the point group too. Wavenumbers are harmonic unless they're called anharmonic, and are for each element's commonest isotope. Whether a mode shows in infrared absorption or Raman scattering isn't calculated. A light atom's force constants and own wavenumbers are with every other atom held, along its three principal axes, and aren't lines of a spectrum. Its quartiles are those of the wavenumbers among which its kinetic energy along that axis is shared once all atoms move. Inside the host's bands these are rough, since they rest mostly on the perfect crystal's force constants, and are no sharp lines. A small v is a vacancy.", "structure_in_r²SCAN": {"shape": "One P lies on a 4-fold site of C, with 3 Si at 2.14 to 2.15 Å and 1 Sc at 2.42 Å. One Sc lies 0.67 Å from a 4-fold site of Si, with 4 C at 2.08 to 2.38 Å, 1 P at 2.42 Å and 2 Si at 2.68 to 2.69 Å. Those two atoms are 2.42 Å apart.", "point_group": "Cs, but within 0.15 Å of C3v", "atoms_Å": {"P#1": "0.000 0.000 0.000", "Si#2": "1.705 -0.996 0.820", "Si#3": "-0.015 1.974 0.825", "Si#4": "-1.725 -0.995 0.808", "Sc#5": "0.055 0.009 -2.421", "C#6": "1.869 1.089 -2.491"}, "largest_force_left_eV/Å": 0.009}, "electrons_in_r²SCAN": {"net_spin_μB": 1, "moments_in_the_atoms'_spheres_μB": {"Sc#5": 0.07, "C#6": 0.3}, "least_gap_within_one_spin_at_the_k_point_eV": 0.48, "energies_of_other_net_spins_above_it_unrelaxed_eV": {"3 μB": 2.73}}, "top_of_the_host's_phonon_bands_in_r²SCAN": "956 cm⁻¹, from the force constants of a perfect cell of 160 sites. Those lack the long-range field of the longest longitudinal optical waves, which may lie higher, or in a gap. Without that field a gap among the optical bands can also close, and a mode in it then isn't listed.", "local_modes": "In r²SCAN none was found about P#1, whose motion is shared among the host's own modes, or only weakly localised.", "light_atoms_in_r²SCAN": [{"atom": "P#1", "neighbours_Å": {"Si#2": 2.138, "Si#3": 2.14, "Si#4": 2.149, "Sc#5": 2.421}, "principal_axes": [{"axis": "-0.50 0.87 0.01", "force_constant_eV/Å²": 24.1, "own_wavenumber_cm⁻¹": 460, "quartiles_cm⁻¹": [250, 410, 620]}, {"axis": "0.87 0.49 0.08", "force_constant_eV/Å²": 23.2, "own_wavenumber_cm⁻¹": 451, "quartiles_cm⁻¹": [250, 400, 600]}, {"axis": "-0.07 -0.05 1.00", "force_constant_eV/Å²": 21.6, "own_wavenumber_cm⁻¹": 435, "quartiles_cm⁻¹": [200, 470, 530]}]}], "own_wavenumber_of_P#1_along_its_stiffest_axis": {"by_method_cm⁻¹": {"r²SCAN": 460, "HSE06": 461, "PBEsol": 436, "RPBE": 446, "r²SCAN with harder PAW files at 950 eV": 458}, "methods'_range_as_%_of_their_mean": 5.4}, "bonds_by_method_Å": {"mean from P#1 to Si#2, Si#3 and Si#4": {"r²SCAN": 2.142, "HSE06": 2.145, "PBEsol": 2.153, "RPBE": 2.148, "r²SCAN with harder PAW files at 950 eV": 2.143}}, "host_crystal": {"primitive_cell_Å": ["3.0779 0.0000 0.0000", "-1.5390 2.6655 0.0000", "0.0000 0.0000 10.0772"], "supercell_matrices": {"96 sites": [[4, 2, 0], [-2, 2, 0], [1, 2, 1]]}}, "run_times": ["r²SCAN relaxation, force constants and local modes, in VASP, in the small cell (96 atoms): 2,746 s on 16 vCPUs (AMD EPYC).", "HSE06 relaxation and displacements, in VASP, in the small cell (96 atoms): 1,560 s on 32 vCPUs (AMD EPYC).", "PBEsol relaxation and displacements, in VASP, in the small cell (96 atoms): 714 s on 16 vCPUs (AMD EPYC).", "RPBE relaxation and displacements, in VASP, in the small cell (96 atoms): 545 s on 16 vCPUs (AMD EPYC).", "r²SCAN relaxation and displacements, in VASP, in the small cell, with harder PAW files at 950 eV (96 atoms): 4,857 s on 16 vCPUs (AMD EPYC).", "r²SCAN single point at another spin, in VASP, in the small cell (96 atoms): 100 s on 16 vCPUs (AMD EPYC)."]}